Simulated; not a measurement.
{"series": "Local modes of N_O–Si_Al in α-Al₂O₃, by charge", "what_changes": "the charge", "about": "These values are gathered from the members' own records, and the series may have further members that aren't given here. A pair of members is compared in the methods that have both. The methods disagree on it if two put it in opposite orders, each by more than any stated margin, and it's otherwise too close to tell if one is within that margin. Signs are counted likewise. A percentage is null where the mean size is within the margin. Agreement between methods doesn't show that they're right.", "quantities": [{"quantity": "the harmonic wavenumber of the highest local vibrational mode of the defect's light atoms and their neighbours, in cm⁻¹", "methods_and_checks": ["Plane-wave PAW DFT in VASP, by finite displacements, in cells of 64 to 224 sites. Each method relaxes the defect itself, on one fixed lattice. A mode counts as local only outside the host's phonon bands, so a defect with none may still vibrate faster than one whose mode lies in a gap between them. Another method's value is for the mode that is highest in r²SCAN, though it may not be that method's own highest. It's r²SCAN's value times their ratio, which may be from a smaller cell or fewer k-points. A small v is a vacancy. For modes of heavier atoms, r²SCAN passed a check against 45 measured lines in semiconductors, with none in an oxide. It found no mode for one. Its harmonic values of the rest were 2.0% off on average and 9% at worst, and its changes between defects in one host were 8% off, with the right sign in 269 of the 270 that were over 3%. HSE06 was about 2% off, and PBEsol and RPBE 3 to 4% too low."], "members": [{"member": "-2", "note": "In r²SCAN it lies 14% above the host's phonon bands. The light atom with the largest share is N (66%), which is nearest to Si at 1.69 Å and Al at 1.88 Å.", "r²SCAN": 997.0, "HSE06": 1001.0, "PBEsol": 974.0, "RPBE": 985.0}, {"member": "0", "note": "In r²SCAN it lies 10% above the host's phonon bands. The light atom with the largest share is N (74%), which is nearest to Si at 1.72 Å and Al at 1.86 Å.", "r²SCAN": 968.0, "HSE06": 967.0, "PBEsol": 953.0, "RPBE": 964.0}, {"member": "+1", "note": "In r²SCAN no such mode was found."}], "agreement": {"margin": 10.0, "all methods": {"on_each_member's_sign": {"agree": 2, "disagree": 0}, "on_each_pair's_order": {"agree": 1, "disagree": 0}}, "HSE06 against r²SCAN": {"on_each_member's_sign": {"agree": 2, "disagree": 0}, "on_each_pair's_order": {"agree": 1, "disagree": 0}, "mean_difference": 1.5, "mean_absolute_difference_as_percent_of_the_mean_size": 0.3, "mean_absolute_difference_in_changes_between_members_as_percent_of_their_mean_size": 17.2}, "PBEsol against r²SCAN": {"on_each_member's_sign": {"agree": 2, "disagree": 0}, "on_each_pair's_order": {"agree": 1, "disagree": 0}, "mean_difference": -19.0, "mean_absolute_difference_as_percent_of_the_mean_size": 1.9, "mean_absolute_difference_in_changes_between_members_as_percent_of_their_mean_size": 27.6}, "RPBE against r²SCAN": {"on_each_member's_sign": {"agree": 2, "disagree": 0}, "on_each_pair's_order": {"agree": 1, "disagree": 0}, "mean_difference": -8.0, "mean_absolute_difference_as_percent_of_the_mean_size": 0.8, "mean_absolute_difference_in_changes_between_members_as_percent_of_their_mean_size": 27.6}}}]}